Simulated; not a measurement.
{"formula": "BaSrTi2O6", "space_group": "Fm-3m", "property": "each d shell's own U and V, and the gap and moments with them", "method": {"name": "linear response for U and V, starting from the crystal as relaxed in r²SCAN", "program": "dft", "settings": {"element": "Ti"}, "run_in": "PBEsol+U+V", "as_run": ["The DFT code calculated U and V by linear response in PBEsol, without spin and with no atom moved, and repeated that until they were self-consistent."], "by_quantity": ["band gap: PBEsol with its own U and V"], "in_general": "U, the repulsion within a d shell, and V, that with the ligands' p shells, come from their occupations' response to shifted levels, self-consistently in PBEsol, on the ground state's structure and magnetic order. A U belongs to its functional and orbitals, here the 2+ ions'. Gaps missed measured ones by 0.7 eV on average. A 3d oxide's valence top can be falsely O p, as in LiCoO₂. The DFT code calculates the states, their responses and each U and V. Our own scripts take means, gaps and orbitals' shares from its outputs, and the middle of any V that it gives only as a range.", "caveats": ["U and V are calculated, but the orbitals on which they act were chosen here partly for giving gaps nearer to some measured ones, perhaps including this crystal's.", "The real crystal has Ba and Sr at random. This is an ordered cubic model of it, in which they alternate."]}, "notes": ["The DFT code calculated U and V by linear response in PBEsol, without spin and with no atom moved, and repeated that until they were self-consistent."], "structure": {"cell": {"a": 7.905}, "sites": [["Ba", "4a", 0, 0, 0], ["Sr", "4b", 0.5, 0.5, 0.5], ["Ti", "8c", 0.25, 0.25, 0.25], ["O", "24d", 0, 0.25, 0.25]], "relaxed_in": "r²SCAN", "starting_structure": "a guess, made by putting Sr on some of the Ba sites of a supercell of BaTiO3"}, "values": {"mean_U_by_linear_response_in_eV": 6.14, "mean_V_to_the_ligands_by_linear_response_in_eV": 1.45, "band_gap_by_PBEsol+U+V_in_eV": 3.0, "largest_moment_of_an_atom_by_PBEsol+U+V_in_μB": 0, "d_share_of_the_valence-band_top_by_PBEsol+U+V_in_%": 0}, "notes_on_the_results": {"notes": ["U: Ti 6.14 eV. V: Ti–O 1.45 eV at 1.98 Å.", "Raising the d levels of one Ti atom drives electrons out of its shell at 0.340 per eV with the potential held, and at 0.123 once the other electrons have responded. U is roughly the difference of those two rates' reciprocals.", "Occupations of the natural d orbitals, out of 1: Ti, 1.98 electrons, 0.27 × 2, 0.15 × 3 of each spin.", "Band gap: U and V give 3.00 eV, the same U alone gives 2.59 eV, and plain PBEsol gives 1.70 eV.", "Within 0.3 eV of the k-mesh's band edges, the valence band is 98% O p, and the conduction band 97% Ti d. Here d is counted on the 2+ ions' orbitals."]}, "run_times": {"this_calculation": ["PBEsol+U+V self-consistent Hubbard parameters by DFPT with ground states and bands (10 atoms, 2×2×2 k-mesh, 2×2×2 q-mesh): 2.4 min on 4 vCPUs (Intel Xeon)."]}}